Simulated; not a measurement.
{"formula": "La2Ru3Sn5", "space_group": "Ibam", "property": "plasma frequency and Fermi velocity", "method": {"name": "r²SCAN", "program": "The DFT code and BoltzTraP2 26.3.1", "known_error": "In our tests on 28 metals, its plasma frequencies missed the measured ones by 13% in the median and were mostly too high, most of all in the magnets Fe and FeSn, at 1.7 and 2.6 times the measured."}, "notes": ["BoltzTraP2 interpolated the bands from 4017 irreducible k-points. The sums over the Fermi surface are at 300 K, without spin–orbit coupling. The plasma frequency is Drude's, unscreened. All electrons are taken to have one mean free path λ, which isn't calculated. Correlations that make electrons heavier are left out."], "caution": "Some of these results are doubtful; see the notes after them.", "structure": {"cell": {"a": 10.688, "b": 13.44, "c": 6.266}, "sites": [["La", "8j", 0.2259, 0.3539, 0], ["Ru", "4a", 0, 0, 0.25], ["Ru", "8j", 0.0926, 0.6466, 0], ["Sn", "4b", 0.5, 0, 0.25], ["Sn", "8g", 0, 0.2099, 0.25], ["Sn", "8j", 0.1768, 0.0814, 0]], "relaxed_in": "r²SCAN", "starting_structure": "a guess, made by putting other elements into another crystal's structure, and relaxing or resizing it with learned potentials"}, "values": {"plasma_frequency_eV": 1.38, "rms_fermi_velocity_1e5_m_per_s": 2.89, "resistivity_times_mean_free_path_1e-16_ohm_m2": 81.5, "lowest_plasma_frequency_eV": 0.97, "highest_plasma_frequency_eV": 1.76, "resistivity_times_mean_free_path_along_best_axis_1e-16_ohm_m2": 55.6, "resistivity_times_mean_free_path_along_worst_axis_1e-16_ohm_m2": 137}, "ground_state": {"method": "r²SCAN", "program": "dft", "energy_above_hull_meV_per_atom": 4, "magnetic_order": "none"}, "notes_on_the_results": {"notes": ["The plasma frequency is 1.76 eV along c, 1.29 along a and 0.97 along b, with a root mean square of 1.38. On their own k-mesh, these sums have 0.20 states per eV and atom at the Fermi level.", "The resistivity times λ is 55.6 × 10⁻¹⁶ Ω m² along c, 86.9 along a and 137 along b, with a harmonic mean of 81.5.", "In this method it has few carriers, whose number rests on a slight overlap of the bands, so these figures are only rough."]}, "run_times": {"this_property": ["r²SCAN single point with band energies, 16 runs (20 atoms, 135 k-points): from 32 s (bands at 200 k-points) to 5.1 min (bands at 704 k-points) on 16 vCPUs, summing to 43 min.", "BoltzTraP2, band interpolation and Boltzmann transport, 5 runs (20 atoms, 8 bands): from 2 s (38 irreducible k-points) to 12 s (1,408 irreducible k-points) on 4 vCPUs (AMD EPYC), summing to 24 s.", "BoltzTraP2, band interpolation and Boltzmann transport (20 atoms, 8 bands, 4,017 irreducible k-points): 54 s on 32 vCPUs (AMD EPYC).", "Together these used 12 vCPU-hours."]}}